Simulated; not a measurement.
{"formula": "Na3PTe4", "space_group": "I-43m", "property": "band gap", "method": {"name": "HSE06, without phonons or spin–orbit coupling, but for the values that name the coupling", "program": "dft", "known_error": "In our tests on 27 semiconductors to which it gave under 1 eV, HSE06 missed the measured gap by 0.2 eV on average."}, "notes": ["The change that spin–orbit coupling makes to the gap is from HSE06 made self-consistent with it."], "caution": "Some of these results are doubtful; see the notes after them.", "structure": {"cell": {"a": 7.811}, "sites": [["Na", "6b", 0, 0.5, 0.5], ["P", "2a", 0, 0, 0], ["Te", "8c", 0.1831, 0.1831, 0.1831]], "relaxed_in": "r²SCAN+rVV10", "starting_structure": "a guess, made by putting other elements into another crystal's structure, and relaxing or resizing it with learned potentials"}, "values": {"band_gap_eV": 0.33, "gap_type": "direct", "valence_top_at": "H", "conduction_bottom_at": "H", "least_direct_gap_eV": 0.33, "band_gap_with_spin_orbit_eV": 0.34, "least_direct_gap_with_spin_orbit_eV": 0.34}, "ground_state": {"method": "r²SCAN+rVV10", "program": "dft", "energy_above_hull_meV_per_atom": 42, "band_gap_eV": 0.0, "band_gap_with_spin_orbit_eV": 0.0, "magnetic_order": "none"}, "notes_on_the_results": {"notes": ["In so narrow a gap the coupling may have inverted the bands, which this calculation doesn't check.", "The remaining notes are on the crystal's structure and ground state.", "The ground state's bands, in r²SCAN+rVV10, touch or overlap only slightly, and that functional can close a real gap."]}, "run_times": {"this_property": ["HSE06 single point with band energies, 3 runs (8 atoms, 4×4×4 k-mesh): from 13 s to 14 s (both of those: bands at 2 k-points) on 16 vCPUs (Intel Xeon), summing to 41 s.", "HSE06+SOC single point (8 atoms, 4×4×4 k-mesh): 97 s on 16 vCPUs (Intel Xeon).", "HSE06+SOC single point with band energies, 2 runs (8 atoms, 4×4×4 k-mesh, bands at 2 k-points): 1.7 to 2.0 min each on 32 vCPUs (Intel Xeon).", "Together these used 2.6 vCPU-hours."]}}